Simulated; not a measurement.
{"title": "Ordered monolayers of R–OH (R = dodecyl) on bare monoclinic HfO₂(-111)", "method": "Plane-wave PAW DFT in VASP 6.6.1, at 0 K with no vibrations. rev-vdW-DF2 relaxed the structures, and r²SCAN+rVV10, optB88-vdW and BEEF-vdW are single points on those. The three vdW-DFs use VASP's recommended PAW datasets at 500 eV, and r²SCAN+rVV10 harder ones at 600 eV. The single points have real-space projectors, a dipole correction and on a metal a finer mesh of k-points than the relaxations. Smearing is Gaussian, of 0.15 eV on a metal and otherwise 0.03, and energies are extrapolated to none. At each density, rigid molecules with extended chains were packed from random starts, the learned potential PET-MAD-S with D3 relaxed and varied the best of those, and DFT relaxed the lowest few. The free molecule is the lowest of up to four conformers, with its chain extended. A second search on the potential began from the lowest arrangements of the heads and their protons that it had found with ethyl tails.", "known_errors": "This kind of calculation missed our marks against measured monolayers, each of which was compared at its measured density, or else at the one with the lowest energy per molecule. For 33 layers the change of work function was off by 0.5 to 0.6 eV (69 to 87%, by the functional), mostly too negative, which is about as poor as guessing one value. Only 8 of those were measured from a clean face, and there rev-vdW-DF2 was off by 0.4 eV (56%). The tilts of 22 were off by 23° (109%), mostly too large. The thicknesses of 13 were off by 18%, and the densities of 18 by 19%, both mostly too small. The energies are unchecked. A second, harder search of 55 random layers found a packing over 0.1 eV lower for 3 of them, by up to 0.3 eV (16%). It moved their changes of work function, which depend strongly on the packing, by about 0.14 eV (12%) on average, and by up to 1.6 eV. Finer k-points moved 16 layers' energies by at most 0.02 eV (0.3% on average). The layer is a perfect crystal with at most three molecules in its cell, on a flat face. So small a cell can space the heads unevenly, which overstates a layer's crowding. A real layer has disordered chains, domains and pinholes, and may rebuild the face, as thiolates do on Cu, Ag and Au by binding adatoms. The search started from the stated form of the head, with acidic protons free to move, so another form may be lower. No barrier to forming the layer, or to its falling apart, was calculated. The energies leave out the entropy that a gas loses on binding, and any solvent, so they don't by themselves say which density forms. ", "face": {"name": "bare monoclinic HfO₂(-111)", "made": "The slab was cut from the bulk crystal, with 3 trilayers, of which the lowest is held. Its back is bare and relaxed. It keeps the lattice constants of r²SCAN+rVV10, and was relaxed again in each layer's own cell."}, "molecule": {"formula": "C₁₂H₂₆O", "smiles": "OCCCCCCCCCCCC", "R": "dodecyl"}, "equation": "R–OH → RO* + H*", "notation": "* marks what is on the face, and a negative energy is downhill from the clean face and the gas. The H* is on one of the face's anions. A tilt is from the face's normal, and the thickness runs from the clean face's highest atom to each molecule's highest, both other than H, and is averaged over the cell's molecules. The change of work function is that of the vacuum level over the face, against that under the slab. It leaves out band bending.", "layers": [{"molecules_per_nm²": 4.58, "area_per_molecule_Å²": 21.8, "molecules_in_the_cell": 2, "k_points": "3×3", "energy_of_the_equation_per_molecule_eV": {"rev-vdW-DF2": -2.29, "r²SCAN+rVV10": -2.49, "optB88-vdW": -2.76, "BEEF-vdW": -1.56}, "energy_per_area_in_rev-vdW-DF2_eV_per_nm²": -10.5, "change_of_work_function_eV": {"rev-vdW-DF2": -1.66, "r²SCAN+rVV10": -1.63, "optB88-vdW": -1.66, "BEEF-vdW": -1.59}, "tilt_of_each_tail_degrees": [42, 40], "thickness_Å": 12.5, "gauche_bonds_within_the_cell's_tails": 0, "each_molecule's_bonds_to_the_face_Å": ["O–Hf 2.20", "O–Hf 2.13"], "packings_relaxed_with_the_potential": 469, "DFT's_other_packings_above_it_eV_per_molecule": [0.02, 0.16], "notes_on_the_results": {"doubts": ["Protons moved as it relaxed. In each cell the molecules have given 1 to the face, where by the equation they give 2. The values are of the relaxed structure."]}}, {"molecules_per_nm²": 2.29, "area_per_molecule_Å²": 43.7, "molecules_in_the_cell": 1, "k_points": "3×3", "energy_of_the_equation_per_molecule_eV": {"rev-vdW-DF2": -2.47, "r²SCAN+rVV10": -2.67, "optB88-vdW": -2.91, "BEEF-vdW": -1.95}, "energy_per_area_in_rev-vdW-DF2_eV_per_nm²": -5.7, "change_of_work_function_eV": {"rev-vdW-DF2": -0.63, "r²SCAN+rVV10": -0.6, "optB88-vdW": -0.63, "BEEF-vdW": -0.57}, "tilt_of_each_tail_degrees": [67], "thickness_Å": 7.4, "gauche_bonds_within_the_cell's_tails": 0, "each_molecule's_bonds_to_the_face_Å": ["O–Hf 2.02"], "packings_relaxed_with_the_potential": 221, "DFT's_other_packings_above_it_eV_per_molecule": [0.01, 0.04]}], "between_the_densities": {"molecules_per_nm²_with_the_lowest_energy_per_molecule": {"rev-vdW-DF2": 2.29, "r²SCAN+rVV10": 2.29, "optB88-vdW": 2.29, "BEEF-vdW": 2.29}, "one_density_is_within_0.05_eV_of_the_lowest_in_every_method": true, "energy_of_each_added_molecule_eV": {"from 2.29 to 4.58 per nm²": {"rev-vdW-DF2": -2.1, "r²SCAN+rVV10": -2.3, "optB88-vdW": -2.6, "BEEF-vdW": -1.2}}, "note": "An added molecule's energy is a small difference between two layers, which magnifies their errors several times."}, "structure_of_one_layer": {"molecules_per_nm²": 4.58, "cell_Å": [[6.265, 3.678, 0.0], [-5.605, 3.678, 0.0], [0.0, 0.0, 42.0]], "atoms_Å": ["O -3.95 3.17 1.00 held", "O 4.99 4.09 1.45 held", "O -1.22 4.18 1.55 held", "Hf -2.43 2.31 1.90 held", "O 2.56 4.31 1.95 held", "Hf 3.79 2.56 2.16 held", "Hf 0.65 3.77 2.45 held", "O 1.77 1.99 2.14 held", "Hf -5.03 3.99 2.42 held", "O 0.22 5.78 2.94 held", "O -0.57 2.21 3.15 held", "O -3.36 3.06 3.49 held", "O 3.73 2.90 4.13", "O 1.03 3.85 4.50", "O 0.23 0.27 4.73", "Hf -0.11 5.70 5.03", "O -1.38 4.10 5.24", "Hf -0.28 2.25 5.31", "Hf -3.34 3.49 5.49", "O -2.22 1.67 5.56", "Hf 2.76 3.80 5.74", "O 1.79 1.82 6.05", "O 1.62 5.61 6.28", "O 4.50 2.89 6.60", "O -0.24 2.66 7.34", "O -2.99 3.56 7.67", "O 2.41 3.69 7.83", "Hf 1.50 1.71 8.18", "O -5.37 3.80 8.50", "Hf 2.03 5.66 8.52", "Hf 4.50 3.23 8.54", "O 0.07 5.09 8.79", "Hf -1.26 3.51 8.93", "O -2.21 1.51 9.07", "O -2.34 5.40 9.27", "O 0.51 2.59 9.86", "O -1.97 3.26 11.00", "C -1.68 3.93 12.22", "C -2.50 5.20 12.47", "C -2.51 5.53 13.96", "C -3.32 6.76 14.33", "C -3.39 6.97 15.84", "C -4.17 8.22 16.27", "C -4.25 8.38 17.79", "C -5.01 9.62 18.24", "C -5.09 9.78 19.76", "C -5.84 11.03 20.20", "C -5.94 11.20 21.71", "C -6.69 12.47 22.13", "H -0.60 4.15 12.22", "H -1.86 3.21 13.04", "H -3.53 5.04 12.11", "H -2.10 6.04 11.88", "H -1.47 5.65 14.33", "H -2.92 4.65 14.52", "H -2.89 7.66 13.84", "H -4.35 6.67 13.92", "H -2.36 7.03 16.25", "H -3.85 6.08 16.31", "H -5.19 8.17 15.85", "H -3.71 9.11 15.82", "H -4.72 7.48 18.23", "H -3.22 8.41 18.20", "H -4.53 10.52 17.80", "H -6.03 9.59 17.82", "H -4.06 9.80 20.18", "H -5.57 8.89 20.20", "H -6.86 11.01 19.77", "H -5.35 11.93 19.76", "H -6.43 10.31 22.15", "H -4.92 11.22 22.14", "H -6.19 13.37 21.75", "H -6.75 12.56 23.23", "H -7.72 12.46 21.74", "O 2.01 5.94 10.63", "C 0.98 6.67 11.31", "C 1.08 6.65 12.84", "C 0.24 7.80 13.41", "C 0.24 7.94 14.93", "C -0.53 9.18 15.40", "C -0.61 9.37 16.92", "C -1.38 10.63 17.31", "C -1.49 10.85 18.82", "C -2.27 12.12 19.19", "C -2.39 12.35 20.70", "C -3.16 13.63 21.04", "C -3.30 13.88 22.55", "H -0.01 6.24 11.02", "H 0.99 7.72 10.97", "H 2.13 6.77 13.14", "H 0.75 5.68 13.24", "H -0.80 7.71 13.05", "H 0.61 8.75 12.96", "H -0.19 7.03 15.40", "H 1.29 7.99 15.30", "H -1.56 9.14 14.99", "H -0.06 10.08 14.95", "H 0.41 9.41 17.34", "H -1.09 8.48 17.38", "H -0.90 11.51 16.85", "H -2.40 10.58 16.87", "H -1.98 9.97 19.28", "H -0.48 10.90 19.26", "H -3.28 12.07 18.74", "H -1.78 13.00 18.72", "H -1.38 12.39 21.15", "H -2.89 11.49 21.16", "H -2.65 14.50 20.57", "H -4.16 13.59 20.58", "H -3.84 13.05 23.04", "H -3.85 14.81 22.75", "H -2.31 13.96 23.03", "H -2.92 2.80 10.97", "H 1.05 3.16 10.44"]}, "run_times": ["rev-vdW-DF2 relaxation of a molecule in VASP, with the learned potential PET-MAD-S choosing the steps, 2 runs (39 atoms): 307 to 348 s each on 32 vCPUs (AMD EPYC).", "single points of a molecule in VASP, in rev-vdW-DF2, optB88-vdW, BEEF-vdW (39 atoms): 486 s on 32 vCPUs (AMD EPYC).", "single points of a molecule in VASP, in r²SCAN+rVV10 (39 atoms): 448 s on 32 vCPUs (AMD EPYC).", "search over packings with the learned potential PET-MAD-S and D3, 6 runs (54 to 114 atoms): 371 to 1,590 s each on 32 vCPUs (AMD EPYC, Intel Xeon).", "rev-vdW-DF2 relaxation in VASP, with the learned potential PET-MAD-S choosing the steps, 6 runs (75 to 114 atoms): 503 to 5,710 s each on 32 vCPUs (AMD EPYC).", "rev-vdW-DF2 relaxation in VASP, with the learned potential PET-MAD-S choosing the steps, 3 runs (36 atoms): 586 to 1,187 s each on 16 vCPUs (AMD EPYC, Intel Xeon).", "single points in VASP, in rev-vdW-DF2, optB88-vdW, BEEF-vdW, 2 runs (75 to 114 atoms): 558 to 571 s each on 32 vCPUs (AMD EPYC).", "single points in VASP, in r²SCAN+rVV10, 3 runs (36 to 114 atoms): 738 to 1,070 s each on 32 vCPUs (AMD EPYC, Intel Xeon).", "single points in VASP, in rev-vdW-DF2, with spin, 2 runs (75 to 114 atoms): 527 to 1,265 s each on 32 vCPUs (AMD EPYC).", "single points in VASP, in rev-vdW-DF2, optB88-vdW, BEEF-vdW (36 atoms): 1,134 s on 16 vCPUs (AMD EPYC).", "search over packings with the learned potential PET-MAD-S and D3, 6 runs (45 to 75 atoms): 185 to 420 s each on 16 vCPUs (AMD EPYC, Intel Xeon)."]}